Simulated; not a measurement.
{"formula": "YPt2In5", "space_group": "Immm", "property": "orbital make-up of the electronic states", "method": {"name": "r²SCAN, with Löwdin's projections of the states", "program": "our DFT code", "known_error": "In our tests on 61 crystals, our DFT code and VASP agreed within 0.05 eV on a centre and 1 point on a share nine times in ten, but another choice of orbitals often changes a share by 10 to 60% of itself, and typically moves a centre by 0.1 eV, or by 0.3 for an early metal's d and 0.7 for a metal's p."}, "notes": ["Our DFT code projects the states on free atoms' orbitals, made orthogonal by Löwdin's method, and our own script averages over energy, so counts and shares are approximate.", "A shell's centre is the mean energy of the middle 80% of its filled states, over all its element's atoms, and its marks are the means around their 10% and 90% points. Its count includes its share of the bonds, so a formally empty shell has one too.", "Energies are from the Fermi level, and states are counted down to −12 eV, or −17 for Y 4d, In 5s and In 5p. A shell may have gaps between its marks, so its centre is a mean and needn't be a level. Weight in a distant band can pull a mark far out, and the centre too.", "Densities of states are of both spins, and are converged to about 5%, except beside narrow peaks and in dips. Those at the Fermi level are averaged over about 0.1 eV, so beside a steep edge they take in its tail.", "The rest of the states lies in shells that aren't named, such as most elements' outer s, or in no orbital, as between the atoms. Most metals' empty p shells aren't projected on, so their neighbours' counts and shares take in part of that weight.", "The d shell of Y is wide enough to take in part of the neighbours' states, so its weight in the filled states and at the Fermi level can be too high.", "These states are calculated without spin–orbit coupling, which would split In 5p and Pt 5d."], "structure": {"cell": {"a": 4.185, "b": 8.428, "c": 10.074}, "sites": [["Y", "2a", 0, 0, 0], ["Pt", "4j", 0.5, 0, 0.2257], ["In", "2d", 0.5, 0, 0.5], ["In", "8l", 0, 0.1897, 0.3455]], "relaxed_in": "r²SCAN", "starting_structure": "a guess, made by putting other elements into a known structure and scaling its cell"}, "values": {"filled_shells": {"Y 4d": {"electrons_per_atom": 1.8, "centre_eV": -2.54, "lower_mark_eV": -5.8, "upper_mark_eV": -0.4}, "Pt 5d": {"electrons_per_atom": 9.0, "centre_eV": -3.61, "lower_mark_eV": -4.9, "upper_mark_eV": -2.1}, "In 5s": {"electrons_per_atom": 1.0, "centre_eV": -6.14, "lower_mark_eV": -9.6, "upper_mark_eV": -1.7}, "In 5p": {"electrons_per_atom": 2.1, "centre_eV": -3.83, "lower_mark_eV": -8.2, "upper_mark_eV": -0.7}}, "states_at_the_fermi_level_per_eV_per_atom": 0.35, "mean_states_per_eV_per_atom_in_ranges_from_the_fermi_level": {"−1.5 to 0 eV": 0.39, "−0.3 to 0 eV": 0.32, "0 to 0.3 eV": 0.32, "0 to 1.5 eV": 0.39}, "shares_at_the_fermi_level_percent": {"In 5p": 47, "Y 4d": 18, "Pt 5d": 13, "In 5s": 13, "the rest": 9}, "states_at_the_fermi_level_per_eV_per_atom_of_its_element": {"Y 4d": 0.5, "Pt 5d": 0.18, "In 5s": 0.072, "In 5p": 0.26}}, "ground_state": {"method": "r²SCAN", "program": "our DFT code", "energy_above_hull_meV_per_atom": 109, "magnetic_order": "none"}, "notes_on_the_results": {"notes": ["Within 1.5 eV of the Fermi level the density of states, per eV and atom and averaged over about 0.1 eV, is highest (0.71) at +1.40 eV. Within 1.5 eV of the Fermi level it is lowest (0.28) at +0.30 eV."]}, "run_times": {"this_property": ["Our DFT code, r²SCAN single point with density of states (8 atoms, 10×10×10 k-mesh, 18×18×18 k-mesh for the density of states): 46 s on 16 vCPUs (AMD EPYC)."]}}